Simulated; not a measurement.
{"formula": "TiCu6Al6", "space_group": "Immm", "property": "Bader charges", "method": {"name": "r²SCAN, with Bader's analysis of the density", "program": "our DFT code", "known_error": "In our tests on over 100 crystals, our DFT code's and VASP's mean charges of an element differed by 0.01 e in the median, and by about 0.3 e at most, in perchlorates, where our DFT code's match a calculation with all the electrons."}, "notes": ["Sites are numbered by element in the order of the structure's list, and are given only where an element's atoms differ by 0.05 e or more.", "A Bader charge is not an oxidation state: in a salt it's usually smaller, and in an alloy it also counts how the atoms share the space.", "Our own script averages the atoms' charges, and gives any maximum of the density on a bond between two like atoms of a non-metal or metalloid to those atoms.", "Electrons between the atoms, as in an electride, count as an atom's unless the density has a maximum there.", "The remaining notes are on the crystal's structure and ground state.", "r²SCAN can give a metal moments that are too large, or that the real one lacks, and can choose the wrong order."], "structure": {"cell": {"a": 4.961, "b": 8.382, "c": 8.46}, "sites": [["Ti", "2a", 0, 0, 0], ["Cu", "4h", 0, 0.2615, 0.5], ["Cu", "8k", 0.25, 0.25, 0.25], ["Al", "4g", 0, 0.3405, 0], ["Al", "4i", 0, 0, 0.3406], ["Al", "4j", 0.5, 0, 0.1784]], "relaxed_in": "r²SCAN", "starting_structure": "a guess, made by putting other elements into another crystal's structure, and relaxing or resizing it with learned potentials"}, "values": {"mean_charges_e": {"Ti": 1.17, "Cu": -1.25, "Al": 1.06}, "charges_of_unlike_sites_e": {"Cu1": -1.18, "Cu2": -1.28, "Al1": 0.92, "Al2": 1.09, "Al3": 1.16}, "mean_basin_volumes_Å3": {"Ti": 12.5, "Cu": 16.7, "Al": 10.5}}, "ground_state": {"method": "r²SCAN", "program": "our DFT code", "energy_above_hull_meV_per_atom": 0, "magnetic_order": "antiferromagnetic"}, "run_times": {"this_property": ["Our DFT code, r²SCAN single point with Bader charges (26 atoms, 250 k-points, spin-polarised): 63 s on 16 vCPUs (AMD EPYC)."]}}